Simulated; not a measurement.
{"material": "Pmmn CrSBr(001) on P-3m1 SnS₂(0001)", "family": "junctions of semiconductors and insulators", "design": {"substrate": "SnS2", "film": "CrSBr", "fit": 1}, "method": "One abrupt interface between two stoichiometric slabs in vacuum, at 0 K, with the film strained to the substrate. Indices are on the axes of each space group's standard setting. Each crystal was relaxed beforehand in r²SCAN+rVV10 in VASP. The learned potential PET-MAD ranked its faces and endings, and with D3 chose the arrangement, and but for magnetic metals and some other magnets set the film's thinning and inner displacements and each slab's far face, which DFT holds as they are. r²SCAN+rVV10 in our DFT code (PAW, 480 eV, dipole correction) relaxed up to 6 Å on each side of the interface, and the same atoms of each slab alone, for up to three pairs of endings. The values are those of the pair with the highest work of separation less the cost of its two cuts, which is the potential's less what the bare slabs gain in DFT. Band edges are those of the unstrained bulk crystals in HSE06, plus any spin–orbit shift from r²SCAN in VASP, lined up by the atoms' potentials in each slab's middle, and followed to the interface along any field there.", "check_against_measurements": {"summary": "The valence offsets were compared with published measurements on 103 pairs, whatever face was measured, and the conduction offsets on 40, many of them derived from measured gaps. They were 0.91 and 0.93 eV off (root mean square). Half of the valence offsets were within 0.38 eV, but 19 missed by over 1 eV, and the worst by 3.9 eV. Sorted afterwards, those with a face that is said to be made neutral by a partly filled plane, or with a warning of a field, did no better than predicting no change, and those with a gap of over 6 eV were about 1.2 eV off. The work and the dipole are unchecked. About a fifth of the library was added after this comparison: most of its magnets, ordered alloys and semimetals, every crystal of over 24 atoms, and those with Pr, Nd or a noble gas.", "properties": {"valence offset": {"bar": "missed, with a mean error in a change of 0.92 eV, against a bar of 0.35 and 1.76 for predicting no change", "least_change_taken_as_resolved": "0.95 eV"}, "conduction offset": {"bar": "missed, with a mean error in a change of 0.70 eV, against a bar of 0.35 and 1.42 for predicting no change", "least_change_taken_as_resolved": "0.95 eV"}}}, "warnings": ["HSE06 can miss a magnet's gap by over 1 eV. It makes those of iron(III)'s and chromium(III)'s oxides too wide, and those of manganese(II)'s compounds too narrow.", "Nothing tests how far the two crystals would react in time, or whether this interface could be grown. Other faces, endings or oxygen contents can give very different values."], "substrate": {"formula": "SnS2", "space_group": "P-3m1", "lattice_lengths_A": [3.664, 3.664, 5.928], "face": "(0001)", "cells_in_the_ending": 1, "outer_planes_before_relaxing": "S, Sn at 1.5 Å, S at 2.9 Å", "on_the_relaxed_bare_face": "each element's outermost atom lies at a depth of 0.0 Å for S and 1.5 Å for Sn", "hse06_gap_eV": 2.28, "r2scan_rvv10_gap_without_spin_orbit_coupling_eV": 1.69, "spin_orbit_coupling_included": true, "bare_ionisation_energy_eV": 7.31, "bare_electron_affinity_eV": 5.03}, "film": {"formula": "CrSBr", "space_group": "Pmmn", "lattice_lengths_A": [3.525, 4.746, 7.974], "face": "(001)", "cells_in_the_ending": 1, "outer_planes_before_relaxing": "Br, Cr at 1.8 Å, S at 2.2 Å", "on_the_relaxed_bare_face": "each element's outermost atom lies at a depth of 0.0 Å for Br, 1.7 Å for Cr and 2.1 Å for S", "note": "The lattice lengths are the unstrained crystal's, and the bare levels the strained film's.", "hse06_gap_eV": 1.73, "r2scan_rvv10_gap_without_spin_orbit_coupling_eV": 0.89, "spin_orbit_coupling_included": true, "bare_ionisation_energy_eV": 6.95, "bare_electron_affinity_eV": 5.22}, "fit": "4 cells of CrSBr(001) on 6 of SnS₂(0001), with [100] along [11-20], in 69.8 Å² and 144 atoms; the film is strained by +3.9% and +0.3% in the plane and −2.3% along its normal", "values": {"valence_offset_eV": 0.36, "conduction_offset_eV": -0.19, "work_of_separation_J_per_m2": 0.18, "shortest_distance_across_A": 3.49, "interface_dipole_eV": 0.0, "alignment": "straddling (type I), with the lower conduction edge in CrSBr and the higher valence edge in CrSBr"}, "standard_errors": {}, "definitions": {"valence_offset_eV": "The film's valence edge less the substrate's.", "conduction_offset_eV": "The film's conduction edge less the substrate's.", "work_of_separation_J_per_m2": "The energy to part the interface into two relaxed slabs, with the film still strained.", "shortest_distance_across_A": "The shortest distance between an atom of the substrate and one of the film.", "interface_dipole_eV": "How far joining raises the film's levels against the substrate's, from where a common vacuum level puts them."}, "search": ["the learned potential PET-MAD, with D3's dispersion, relaxed 32 placings, and has a work of separation of 0.17 J/m² for this one", "SnS₂ ends, before relaxing and in one cell of its face, in S, Sn at 1.5 Å, S at 2.9 Å", "CrSBr ends, before relaxing and in one cell of its face, in Br, Cr at 1.8 Å, S at 2.2 Å", "the potential has no spin, and was given Al in place of Cr", "in the search, magnetic CrSBr kept its bulk's structure throughout"], "other_endings": [], "bonding": "shortest distance across 3.49 Å (Br–S, the film's atom first); contacts within 1.17 times their covalent radii and 0.7 Å of both atoms' shortest: none", "magnetism": ["bulk CrSBr is ferromagnetic, with 3.1 µB on Cr and 3.0 µB for each formula unit, which came lowest from 7 collinear starts in VASP's r²SCAN before it was relaxed, though another nearly ties with it; longer and non-collinear orders weren't tried, and the real crystal's may differ", "in our DFT code's spheres, which differ from VASP's, its magnetic atoms nearest the interface have 2.8 µB on Cr, against 2.8 µB on Cr at the bare face; inside the slab they have 2.8 µB on Cr", "CrSBr's spin–orbit shifts are for one arbitrary direction of its spins", "with spins started as in the bulk, the joined cell has 72.0 µB, and its parts 72.0"], "moments_of_the_structures_atoms_bohr_magnetons": [0.0, 0.0, -0.0, 0.0, 0.0, -0.0, -0.0, 0.0, -0.0, 0.0, 0.0, -0.0, 0.0, 0.0, -0.0, 0.0, 0.0, -0.0, -0.0, 0.0, -0.0, -0.0, 0.0, -0.0, 0.0, 0.0, -0.0, 0.0, 0.0, -0.0, -0.0, 0.0, -0.0, -0.0, 0.0, -0.0, 0.0, 0.0, -0.0, 0.0, 0.0, -0.0, -0.0, 0.0, -0.0, 0.0, 0.0, -0.0, 0.0, 0.0, -0.0, 0.0, 0.0, -0.0, -0.0, 0.0, -0.0, -0.0, 0.0, -0.0, 0.0, 0.0, -0.0, 0.0, 0.0, -0.0, -0.0, 0.0, -0.0, -0.0, -0.0, -0.0, -0.01, 2.82, -0.12, -0.12, 2.82, -0.02, -0.02, 2.82, -0.12, -0.12, 2.82, -0.02, -0.02, 2.82, -0.12, -0.12, 2.82, -0.01, -0.01, 2.82, -0.12, -0.12, 2.82, -0.02, -0.02, 2.82, -0.12, -0.12, 2.82, -0.02, -0.02, 2.82, -0.13, -0.12, 2.82, -0.01, -0.01, 2.82, -0.12, -0.12, 2.82, -0.02, -0.02, 2.82, -0.12, -0.12, 2.82, -0.02, -0.02, 2.82, -0.12, -0.12, 2.82, -0.01, -0.01, 2.82, -0.12, -0.12, 2.82, -0.02, -0.02, 2.82, -0.12, -0.12, 2.82, -0.02, -0.02, 2.82, -0.12, -0.12, 2.82, -0.01], "structure": {"cell_A": [[3.664, 0.0, 0.0], [0.0, 19.038, 0.0], [0.0, 0.0, 60.48]], "symbols": "S Sn S S Sn S S Sn S S Sn S S Sn S S Sn S S Sn S S Sn S S Sn S S Sn S S Sn S S Sn S S Sn S S Sn S S Sn S S Sn S S Sn S S Sn S S Sn S S Sn S S Sn S S Sn S S Sn S S Sn S Br Cr S S Cr Br Br Cr S S Cr Br Br Cr S S Cr Br Br Cr S S Cr Br Br Cr S S Cr Br Br Cr S S Cr Br Br Cr S S Cr Br Br Cr S S Cr Br Br Cr S S Cr Br Br Cr S S Cr Br Br Cr S S Cr Br Br Cr S S Cr Br", "substrate_atoms": 72, "positions_from_the_learned_potential_A": [[1.83, 1.06, 7.69], [0.0, 0.0, 9.15], [3.66, 2.12, 10.62], [1.83, 1.06, 13.61], [0.0, 0.0, 15.08], [0.0, 2.12, 16.54], [1.83, 1.06, 19.54], [0.0, 0.0, 21.0], [0.0, 2.12, 22.47], [1.85, 1.04, 25.48], [0.01, 19.03, 26.95], [0.01, 2.12, 28.4], [0.0, 4.23, 7.69], [1.83, 3.18, 9.15], [1.83, 5.29, 10.62], [3.66, 4.23, 13.61], [1.83, 3.17, 15.08], [1.83, 5.29, 16.54], [3.66, 4.23, 19.54], [1.83, 3.17, 21.0], [1.83, 5.29, 22.47], [0.03, 4.21, 25.45], [1.85, 3.16, 26.92], [1.87, 5.29, 28.36], [1.83, 7.41, 7.69], [0.0, 6.35, 9.15], [3.66, 8.46, 10.62], [1.83, 7.4, 13.61], [0.0, 6.35, 15.08], [0.0, 8.46, 16.54], [1.83, 7.4, 19.54], [0.0, 6.35, 21.0], [0.0, 8.46, 22.47], [1.85, 7.42, 25.45], [0.03, 6.34, 26.9], [0.01, 8.44, 28.4], [0.0, 10.58, 7.69], [1.83, 9.52, 9.15], [1.83, 11.64, 10.62], [3.66, 10.58, 13.61], [1.83, 9.52, 15.08], [1.83, 11.63, 16.54], [3.66, 10.58, 19.54], [1.83, 9.52, 21.0], [1.83, 11.63, 22.47], [0.01, 10.57, 25.48], [1.85, 9.52, 26.95], [1.85, 11.64, 28.41], [1.83, 13.75, 7.69], [0.0, 12.7, 9.15], [3.66, 14.81, 10.62], [1.83, 13.75, 13.61], [0.0, 12.69, 15.08], [0.0, 14.81, 16.54], [1.83, 13.75, 19.54], [0.0, 12.69, 21.0], [0.0, 14.81, 22.47], [1.83, 13.74, 25.46], [0.01, 12.69, 26.93], [3.65, 14.81, 28.38], [0.0, 16.93, 7.69], [1.83, 15.87, 9.15], [1.83, 17.98, 10.62], [3.66, 16.92, 13.61], [1.83, 15.87, 15.08], [1.83, 17.98, 16.54], [3.66, 16.92, 19.54], [1.83, 15.87, 21.0], [1.83, 17.98, 22.47], [0.01, 16.93, 25.47], [1.83, 15.86, 26.92], [1.85, 17.96, 28.41], [2.97, 12.4, 52.79], [1.14, 12.4, 51.06], [1.14, 14.78, 50.66], [2.97, 12.4, 49.48], [2.97, 14.78, 49.09], [1.14, 14.78, 47.35], [2.97, 12.4, 45.0], [1.14, 12.4, 43.27], [1.14, 14.78, 42.87], [2.97, 12.4, 41.69], [2.97, 14.78, 41.3], [1.14, 14.78, 39.56], [2.97, 12.4, 37.22], [1.14, 12.4, 35.48], [1.14, 14.78, 35.08], [2.97, 12.4, 33.9], [2.97, 14.78, 33.51], [1.14, 14.78, 31.77], [2.97, 7.64, 52.79], [1.14, 7.64, 51.06], [1.14, 10.02, 50.66], [2.97, 7.64, 49.48], [2.97, 10.02, 49.09], [1.14, 10.02, 47.35], [2.97, 7.64, 45.0], [1.14, 7.64, 43.27], [1.14, 10.02, 42.87], [2.97, 7.64, 41.69], [2.97, 10.02, 41.3], [1.14, 10.02, 39.56], [2.97, 7.64, 37.22], [1.14, 7.64, 35.48], [1.14, 10.02, 35.08], [2.97, 7.64, 33.9], [2.97, 10.02, 33.51], [1.14, 10.02, 31.77], [2.97, 2.88, 52.79], [1.14, 2.88, 51.06], [1.14, 5.26, 50.66], [2.97, 2.88, 49.48], [2.97, 5.26, 49.09], [1.14, 5.26, 47.35], [2.97, 2.88, 45.0], [1.14, 2.88, 43.27], [1.14, 5.26, 42.87], [2.97, 2.88, 41.69], [2.97, 5.26, 41.3], [1.14, 5.26, 39.56], [2.97, 2.88, 37.22], [1.14, 2.88, 35.48], [1.14, 5.26, 35.08], [2.97, 2.88, 33.9], [2.97, 5.26, 33.51], [1.14, 5.26, 31.77], [2.97, 17.16, 52.79], [1.14, 17.16, 51.06], [1.14, 0.5, 50.66], [2.97, 17.16, 49.48], [2.97, 0.5, 49.09], [1.14, 0.5, 47.35], [2.97, 17.16, 45.0], [1.14, 17.16, 43.27], [1.14, 0.5, 42.87], [2.97, 17.16, 41.69], [2.97, 0.5, 41.3], [1.14, 0.5, 39.56], [2.97, 17.16, 37.22], [1.14, 17.16, 35.48], [1.14, 0.5, 35.08], [2.97, 17.16, 33.9], [2.97, 0.5, 33.51], [1.14, 0.5, 31.77]], "relaxed_positions_A": [[1.83, 1.06, 7.69], [0.0, 0.0, 9.15], [3.66, 2.12, 10.62], [1.83, 1.06, 13.61], [0.0, 0.0, 15.08], [0.0, 2.12, 16.54], [1.83, 1.06, 19.54], [0.0, 0.0, 21.0], [0.0, 2.12, 22.47], [1.85, 1.04, 25.48], [0.02, 19.03, 26.95], [0.01, 2.13, 28.4], [0.0, 4.23, 7.69], [1.83, 3.18, 9.15], [1.83, 5.29, 10.62], [3.66, 4.23, 13.61], [1.83, 3.17, 15.08], [1.83, 5.29, 16.54], [3.66, 4.23, 19.54], [1.83, 3.17, 21.0], [1.83, 5.29, 22.47], [0.02, 4.21, 25.45], [1.85, 3.16, 26.92], [1.87, 5.29, 28.36], [1.83, 7.41, 7.69], [0.0, 6.35, 9.15], [3.66, 8.46, 10.62], [1.83, 7.4, 13.61], [0.0, 6.35, 15.08], [0.0, 8.46, 16.54], [1.83, 7.4, 19.54], [0.0, 6.35, 21.0], [0.0, 8.46, 22.47], [1.85, 7.42, 25.46], [0.03, 6.34, 26.9], [0.01, 8.44, 28.41], [0.0, 10.58, 7.69], [1.83, 9.52, 9.15], [1.83, 11.64, 10.62], [3.66, 10.58, 13.61], [1.83, 9.52, 15.08], [1.83, 11.63, 16.54], [3.66, 10.58, 19.54], [1.83, 9.52, 21.0], [1.83, 11.63, 22.47], [0.01, 10.57, 25.48], [1.84, 9.52, 26.96], [1.85, 11.64, 28.41], [1.83, 13.75, 7.69], [0.0, 12.7, 9.15], [3.66, 14.81, 10.62], [1.83, 13.75, 13.61], [0.0, 12.69, 15.08], [0.0, 14.81, 16.54], [1.83, 13.75, 19.54], [0.0, 12.69, 21.0], [0.0, 14.81, 22.47], [1.84, 13.74, 25.47], [0.01, 12.69, 26.94], [3.65, 14.81, 28.39], [0.0, 16.93, 7.69], [1.83, 15.87, 9.15], [1.83, 17.98, 10.62], [3.66, 16.92, 13.61], [1.83, 15.87, 15.08], [1.83, 17.98, 16.54], [3.66, 16.92, 19.54], [1.83, 15.87, 21.0], [1.83, 17.98, 22.47], [0.01, 16.93, 25.47], [1.83, 15.86, 26.92], [1.85, 17.97, 28.41], [2.97, 12.4, 52.8], [1.14, 12.4, 51.06], [1.14, 14.78, 50.67], [2.97, 12.4, 49.49], [2.97, 14.78, 49.09], [1.14, 14.78, 47.36], [2.97, 12.4, 45.01], [1.14, 12.4, 43.27], [1.14, 14.78, 42.88], [2.97, 12.4, 41.7], [2.97, 14.78, 41.3], [1.14, 14.78, 39.57], [2.97, 12.4, 37.22], [1.14, 12.4, 35.49], [1.14, 14.78, 35.08], [2.98, 12.4, 33.91], [2.97, 14.78, 33.5], [1.16, 14.78, 31.76], [2.97, 7.64, 52.8], [1.14, 7.64, 51.06], [1.14, 10.02, 50.67], [2.97, 7.64, 49.49], [2.97, 10.02, 49.09], [1.14, 10.02, 47.36], [2.97, 7.64, 45.01], [1.14, 7.64, 43.27], [1.14, 10.02, 42.88], [2.97, 7.64, 41.7], [2.97, 10.02, 41.3], [1.14, 10.02, 39.57], [2.97, 7.64, 37.22], [1.14, 7.64, 35.49], [1.14, 10.02, 35.08], [2.97, 7.64, 33.91], [2.97, 10.02, 33.5], [1.14, 10.01, 31.75], [2.97, 2.88, 52.8], [1.14, 2.88, 51.06], [1.14, 5.26, 50.67], [2.97, 2.88, 49.49], [2.97, 5.26, 49.09], [1.14, 5.26, 47.36], [2.97, 2.88, 45.01], [1.14, 2.88, 43.27], [1.14, 5.26, 42.88], [2.97, 2.88, 41.7], [2.97, 5.26, 41.3], [1.14, 5.26, 39.57], [2.97, 2.88, 37.22], [1.14, 2.88, 35.49], [1.14, 5.26, 35.09], [2.97, 2.88, 33.91], [2.97, 5.26, 33.51], [1.12, 5.26, 31.77], [2.97, 17.16, 52.8], [1.14, 17.16, 51.06], [1.14, 0.5, 50.67], [2.97, 17.16, 49.49], [2.97, 0.5, 49.09], [1.14, 0.5, 47.36], [2.97, 17.16, 45.01], [1.14, 17.16, 43.27], [1.14, 0.5, 42.88], [2.97, 17.16, 41.7], [2.97, 0.5, 41.3], [1.14, 0.5, 39.57], [2.97, 17.16, 37.22], [1.14, 17.16, 35.49], [1.14, 0.5, 35.08], [2.98, 17.16, 33.91], [2.97, 0.5, 33.5], [1.14, 0.51, 31.76]], "largest_force_eV_per_A": 0.042}, "notes_on_the_results": {"warnings": ["Real CrSBr is an antiferromagnet, whose ferromagnetic layers alternate in direction."]}, "run_times": ["structure search with the learned potential PET-MAD and D3 (144 atoms): 165 s on 16 vCPUs (Intel Xeon).", "r²SCAN+rVV10 potentials and edges of a bulk crystal in our DFT code, 2 runs (3 to 6 atoms): 4 to 9 s each on 16 vCPUs (AMD EPYC).", "HSE06 band edges of a bulk crystal in our DFT code, 2 runs (3 to 6 atoms): 7 to 20 s each on 16 vCPUs (Intel Xeon).", "r²SCAN+rVV10 relaxation of a slab in our DFT code, 3 runs (72 to 144 atoms): 45 to 890 s each on 16 vCPUs (AMD EPYC, Intel Xeon).", "r²SCAN+rVV10 single point of a slab in our DFT code (144 atoms): 273 s on 60 vCPUs (AMD EPYC).", "r²SCAN+rVV10 single point of a slab in our DFT code, 2 runs (72 atoms): 30 to 70 s each on 16 vCPUs (AMD EPYC, Intel Xeon)."]}